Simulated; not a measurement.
{"formula": "RbAcW2O8", "space_group": "C2/m", "property": "band gap", "method": {"name": "HSE06, without phonons or spin–orbit coupling, but for the values that name the coupling", "program": "dft"}, "notes": ["HSE06's band edges were sought on its k-mesh, at points where the ground state's bands lie at or near their edges, and where its own levels pointed to a narrower gap. So a place that symmetry doesn't fix is usually taken from those bands, and is only rough.", "The change that spin–orbit coupling makes to the gap is from HSE06 made self-consistent with it.", "Coordinates of k are in the reciprocal axes of the conventional cell."], "structure": {"cell": {"a": 10.593, "b": 11.164, "c": 7.784, "beta": 126.54}, "sites": [["Rb", "4i", 0.188, 0, 0.5328], ["Ac", "4g", 0, 0.1995, 0], ["W", "4h", 0, 0.3392, 0.5], ["W", "4i", 0.302, 0, 0.0681], ["O", "4i", 0.0862, 0, 0.9108], ["O", "4i", 0.4873, 0, 0.6555], ["O", "8j", 0.045, 0.2423, 0.3627], ["O", "8j", 0.1705, 0.3774, 0.0527], ["O", "8j", 0.2122, 0.3766, 0.7293]], "relaxed_in": "r²SCAN", "starting_structure": "a guess, made by putting other elements into another crystal's structure, and relaxing or resizing it with learned potentials"}, "values": {"band_gap_eV": 5.28, "gap_type": "indirect, but nearly direct", "valence_top_at": "near k = (0, 0.66, 0)", "conduction_bottom_at": "near k = (0, 0.26, 0)", "least_direct_gap_eV": 5.3, "least_direct_gap_at": "near k = (0, 0.33, 0)", "band_gap_with_spin_orbit_eV": 5.21, "gap_type_with_spin_orbit": "direct, or nearly so", "least_direct_gap_with_spin_orbit_eV": 5.21}, "ground_state": {"method": "r²SCAN", "program": "dft", "energy_above_hull_meV_per_atom": 0, "band_gap_eV": 4.2, "band_gap_with_spin_orbit_eV": 4.11, "magnetic_order": "none"}, "notes_on_the_results": {"notes": ["At their nearest, the two edges' k-points lie 0.23 Å⁻¹ apart."], "on_the_method": {"known_error": "In our tests on 35 oxides of early transition metals to which it gave over 4 eV, HSE06's gap was always wider than the measured one, mostly an edge of absorption, by 1.0 eV on average."}}, "run_times": {"this_property": ["HSE06 single point with band energies, 2 runs (24 atoms): 26 s (12 k-points, bands at 3 k-points) and 33 s (16 k-points, bands at 6 k-points) on 32 vCPUs (Intel Xeon).", "HSE06+SOC single point with band energies (24 atoms, 12 k-points, bands at 3 k-points): 9.8 min on 32 vCPUs (Intel Xeon).", "Together these used 5.7 vCPU-hours."]}}